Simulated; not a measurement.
{"material": "P6/mmm MgB₂(0001) on P4₂/mnm MnF₂(100)", "family": "metals on semiconductors and insulators", "design": {"substrate": "MnF2", "film": "MgB2", "fit": 1}, "method": "One abrupt interface between two stoichiometric slabs in vacuum, at 0 K, with the film strained to the substrate. Indices are on the axes of each space group's standard setting. Each crystal was relaxed beforehand in r²SCAN+rVV10 in VASP. The learned potential PET-MAD ranked its faces and endings, and with D3 chose the arrangement, and but for magnetic metals and some other magnets set the film's thinning and inner displacements and each slab's far face, which DFT holds as they are. r²SCAN+rVV10 in our DFT code (PAW, 480 eV, dipole correction) relaxed up to 6 Å on each side of the interface, and the same atoms of each slab alone, for up to three pairs of endings. The values are those of the pair with the highest work of separation less the cost of its two cuts, which is the potential's less what the bare slabs gain in DFT. Band edges are those of the unstrained bulk crystals in HSE06, plus any spin–orbit shift from r²SCAN in VASP, lined up by the atoms' potentials in each slab's middle, and followed to the interface along any field there.", "check_against_measurements": {"summary": "The barriers were compared with published measurements on 249 pairs, whatever face was measured and with a pair's two barriers related by its measured gap, and were 0.45 eV off for electrons and 0.53 for holes (root mean square), with the largest misses on wide gaps. Their differences between two substrates under one metal beat predicting none, though for electrons only narrowly without the gaps of over 5 eV, but those between two metals on one substrate didn't: they were 0.44 eV off against 0.38, though 70% of those measured at 0.2 eV or more had the right sign. The works were compared with those of 62 pairs, mostly from liquid drops on ceramics or glass and then raised by 28% (the median by which the solid metals' calculated surface energies exceed their liquids' measured surface tensions), and were 0.76 J/m² too high on average, most of all on nitrides, SiC and diamond, and their differences were worse than predicting none (1.04 against 0.54 J/m²). The dipole is unchecked. Where two metals' barriers were calculated to differ by 0.65 eV or more, the measured difference was typically a third of that, so a ranking of metals is the calculation's, and may not hold in real contacts. The 25 electron barriers that were calculated at 0.6 eV or less, with 1.5 eV or more for holes, were 0.5 eV too low on average. About a fifth of the library was added after this comparison: most of its magnets, ordered alloys and semimetals, every crystal of over 24 atoms, and those with Pr, Nd or a noble gas. Eleven electron barriers with those metals, seven of them Cr's, were then 0.77 eV off, or 0.43 without Cr on BN, which was 2.2 eV too low. Three more were stopped unfinished.", "properties": {"electron barrier": {"bar": "missed, with an error in a change of substrate of 0.63 eV, against a bar of 0.40 and 1.31 for predicting no change", "least_change_taken_as_resolved": "0.65 eV"}, "hole barrier": {"bar": "missed, with an error in a change of substrate of 0.80 eV, against a bar of 0.40 and 1.71 for predicting no change", "least_change_taken_as_resolved": "0.8 eV"}}, "failed": {"a barrier's change between two metals on one substrate": "an error of 0.44 eV, against a bar of 0.40 and 0.38 for predicting no change", "work of separation": "an error in a change of 1.04 J/m², against a bar of 0.45 and 0.54 for predicting no change"}}, "known_limit": "Against measurements of liquid metals on crystals with a gap, this method's works of separation did worse than predicting no change. They are those of ideal, clean faces, and can be many times the measured ones, above all on diamond, SiC and nitrides.", "warnings": ["HSE06 can miss a magnet's gap by over 1 eV. It makes those of iron(III)'s and chromium(III)'s oxides too wide, and those of manganese(II)'s compounds too narrow.", "Nothing tests how far the two crystals would react in time, or whether this interface could be grown. Other faces, endings or oxygen contents can give very different values."], "caution": "Some of these results are doubtful; see the notes after them.", "substrate": {"formula": "MnF2", "space_group": "P4_2/mnm", "lattice_lengths_A": [4.835, 4.835, 3.29], "face": "(100)", "cells_in_the_ending": 1, "outer_planes_before_relaxing": "F, Mn at 0.9 Å, F at 1.9 Å, F at 2.4 Å", "on_the_relaxed_bare_face": "each element's outermost atom lies at a depth of 0.0 Å for F and 0.9 Å for Mn", "space_group_note": "The group is that without the spins. The cell was relaxed in a magnetic order of lower symmetry.", "hse06_gap_eV": 4.82, "r2scan_rvv10_gap_without_spin_orbit_coupling_eV": 2.88, "spin_orbit_coupling_included": false, "bare_ionisation_energy_eV": 7.56, "bare_electron_affinity_eV": 2.74}, "film": {"formula": "MgB2", "space_group": "P6/mmm", "lattice_lengths_A": [3.068, 3.068, 3.491], "face": "(0001)", "cells_in_the_ending": 1, "outer_planes_before_relaxing": "Mg, B₂ at 1.7 Å", "on_the_relaxed_bare_face": "each element's outermost atom lies at a depth of 0.0 Å for Mg and 1.7 Å for B", "note": "The lattice lengths are the unstrained crystal's, and the bare levels the strained film's.", "bare_work_function_eV": 4.46}, "fit": "10 cells of MgB₂(0001) on 5 of MnF₂(100), with [14-50] along [012], in 79.5 Å² and 240 atoms; the film is strained by +1.6% and −3.9% in the plane and +0.4% along its normal", "values": {"electron_barrier_eV": 1.0, "hole_barrier_eV": 3.82, "work_of_separation_J_per_m2": 1.39, "shortest_distance_across_A": 1.95, "interface_dipole_eV": 0.72}, "standard_errors": {}, "definitions": {"electron_barrier_eV": "The substrate's conduction edge less the Fermi level.", "hole_barrier_eV": "The Fermi level less the substrate's valence edge.", "work_of_separation_J_per_m2": "The energy to part the interface into two relaxed slabs, with the film still strained.", "shortest_distance_across_A": "The shortest distance between an atom of the substrate and one of the film.", "interface_dipole_eV": "How far joining raises the film's levels against the substrate's, from where a common vacuum level puts them."}, "search": ["the learned potential PET-MAD, with D3's dispersion, relaxed 32 placings of 2 pairs of endings, and has a work of separation of 1.62 J/m² for this one", "MnF₂ ends, before relaxing and in one cell of its face, in F, Mn at 0.9 Å, F at 1.9 Å, F at 2.4 Å", "MgB₂ ends, before relaxing and in one cell of its face, in Mg, B₂ at 1.7 Å", "the potential has no spin, and was given Zn in place of Mn", "in the search, magnetic MnF₂ kept its bulk's structure throughout"], "other_endings": ["in the same DFT with MgB₂ ending in B₂, Mg at 1.7 Å, which ranks 0.62 J/m² behind: electron barrier 3.24 eV, hole barrier 1.57 eV, dipole −0.57 eV and work of separation 0.72 J/m², with a bare work function of 5.42 eV for MgB₂ and B–F nearest across (its joined cell's furthest atom, of F, moved 1.32 Å; less sure, for a rearranged joined cell, a rearranged bare slab and the start of a reaction or of mixing)"], "bonding": "shortest distance across 1.95 Å (Mg–F, the film's atom first); contacts within 1.17 times their covalent radii and 0.7 Å of both atoms' shortest: Mg–F 16.3 per nm² at 1.95–2.26 Å, Mg–Mn 2.5 per nm² at 2.75–3.11 Å", "magnetism": ["bulk MnF₂ is antiferromagnetic, with 4.6 µB on Mn, which came lowest from 7 collinear starts in VASP's r²SCAN before it was relaxed, by 15 meV for each magnetic atom; longer and non-collinear orders weren't tried, and the real crystal's may differ", "in our DFT code's spheres, which differ from VASP's, its magnetic atoms nearest the interface have 4.0 to 4.1 µB on Mn, against 4.1 µB on Mn at the bare face; inside the slab they have 4.2 µB on Mn", "MnF₂'s cells are counted as magnetic ones, and its slab's moments needn't cancel", "with spins started as in the bulk, the joined cell has −0.9 µB, and its parts 0.0"], "moments_of_the_structures_atoms_bohr_magnetons": [-0.07, -4.18, -0.02, 0.02, 4.2, 0.03, -0.03, -4.2, -0.03, 0.03, 4.2, 0.03, -0.03, -4.2, -0.03, 0.03, 4.18, 0.03, -0.03, -4.19, -0.03, 0.04, 4.07, 0.04, -0.07, -4.18, -0.02, 0.02, 4.2, 0.03, -0.03, -4.2, -0.03, 0.03, 4.2, 0.03, -0.03, -4.2, -0.03, 0.03, 4.2, 0.03, -0.03, -4.21, -0.02, 0.03, 4.11, 0.02, -0.07, -4.18, -0.02, 0.02, 4.2, 0.03, -0.03, -4.2, -0.03, 0.03, 4.2, 0.03, -0.03, -4.2, -0.03, 0.03, 4.19, 0.03, -0.03, -4.19, -0.02, 0.04, 4.12, 0.01, -0.07, -4.18, -0.02, 0.02, 4.2, 0.03, -0.03, -4.2, -0.03, 0.03, 4.2, 0.03, -0.03, -4.2, -0.03, 0.03, 4.2, 0.03, -0.03, -4.18, -0.02, 0.03, 4.06, 0.01, -0.07, -4.18, -0.02, 0.02, 4.2, 0.03, -0.03, -4.2, -0.03, 0.03, 4.2, 0.03, -0.03, -4.2, -0.03, 0.03, 4.19, 0.03, -0.03, -4.23, -0.03, 0.03, 3.98, 0.02, 0.0, -0.0, -0.0, -0.0, -0.0, -0.0, -0.0, -0.0, -0.0, 0.0, -0.0, -0.0, 0.0, -0.0, -0.0, -0.0, -0.0, -0.0, 0.0, 0.0, -0.0, -0.0, -0.0, -0.02, -0.0, -0.0, -0.0, -0.0, -0.0, -0.0, -0.0, -0.0, -0.0, -0.0, 0.0, -0.0, -0.0, -0.0, -0.0, -0.0, -0.0, -0.0, -0.0, -0.0, -0.0, -0.0, -0.0, -0.0, -0.0, -0.0, -0.0, -0.0, -0.0, -0.0, 0.0, -0.0, -0.0, 0.01, -0.0, -0.03, -0.0, -0.0, -0.0, -0.0, -0.0, -0.0, -0.0, -0.0, -0.0, -0.0, -0.0, -0.01, -0.0, -0.0, -0.0, -0.0, -0.0, -0.0, -0.0, -0.0, -0.0, -0.0, -0.0, -0.0, -0.0, -0.0, -0.0, -0.0, -0.0, -0.0, -0.0, -0.0, -0.0, -0.0, 0.0, -0.0, -0.0, -0.0, -0.0, -0.0, -0.0, -0.0, -0.0, -0.0, -0.0, -0.0, -0.0, -0.0, -0.0, -0.0, -0.0, -0.0, -0.0, -0.0, -0.0, 0.0, -0.0, -0.0, 0.0, 0.0], "structure": {"cell_A": [[-6.579, 4.835, 0.0], [-3.29, -9.671, 0.0], [0.0, 0.0, 46.08]], "symbols": "F Mn F F Mn F F Mn F F Mn F F Mn F F Mn F F Mn F F Mn F F Mn F F Mn F F Mn F F Mn F F Mn F F Mn F F Mn F F Mn F F Mn F F Mn F F Mn F F Mn F F Mn F F Mn F F Mn F F Mn F F Mn F F Mn F F Mn F F Mn F F Mn F F Mn F F Mn F F Mn F F Mn F F Mn F F Mn F F Mn F F Mn F F Mn F F Mn F F Mn F B B Mg B B Mg B B Mg B B Mg B B Mg B B Mg B B Mg B B Mg B B Mg B B Mg B B Mg B B Mg B B Mg B B Mg B B Mg B B Mg B B Mg B B Mg B B Mg B B Mg B B Mg B B Mg B B Mg B B Mg B B Mg B B Mg B B Mg B B Mg B B Mg B B Mg B B Mg B B Mg B B Mg B B Mg B B Mg B B Mg B B Mg B B Mg B B Mg B B Mg", "substrate_atoms": 120, "positions_from_the_learned_potential_A": [[-6.58, -3.37, 6.84], [-4.93, -2.42, 7.79], [-6.58, -1.47, 8.74], [-4.93, -3.89, 9.26], [-6.58, 0.0, 10.21], [-4.93, -0.95, 11.15], [-6.58, -3.37, 11.68], [-4.93, -2.42, 12.62], [-6.58, -1.47, 13.57], [-4.93, -3.89, 14.09], [-6.58, 0.0, 15.04], [-4.93, -0.95, 15.99], [-6.58, -3.37, 16.51], [-4.93, -2.42, 17.46], [-6.58, -1.47, 18.41], [-4.93, -3.89, 18.93], [-6.58, 0.0, 19.88], [-4.93, -0.95, 20.82], [-6.58, -3.37, 21.35], [-4.93, -2.42, 22.29], [-6.58, -1.47, 23.24], [-4.93, -3.89, 23.76], [-6.58, -4.84, 24.71], [-4.93, -0.95, 25.66], [-6.58, 1.47, 6.84], [-4.93, 2.42, 7.79], [-6.58, 3.37, 8.74], [-4.93, 0.95, 9.26], [-0.0, -0.0, 10.21], [-8.22, -5.78, 11.15], [-6.58, 1.47, 11.68], [-4.93, 2.42, 12.62], [-6.58, 3.37, 13.57], [-4.93, 0.95, 14.09], [-0.0, -0.0, 15.04], [-8.22, -5.78, 15.99], [-6.58, 1.47, 16.51], [-4.93, 2.42, 17.46], [-6.58, 3.37, 18.41], [-4.93, 0.95, 18.93], [-0.0, 0.0, 19.88], [-8.22, -5.78, 20.82], [-6.58, 1.47, 21.35], [-4.93, 2.42, 22.29], [-6.58, 3.37, 23.24], [-4.93, 0.95, 23.76], [-6.58, 0.0, 24.71], [-8.22, -5.78, 25.66], [-3.29, -3.37, 6.84], [-1.64, -2.42, 7.79], [-3.29, -1.47, 8.74], [-1.64, -3.89, 9.26], [-3.29, -0.0, 10.21], [-1.64, -0.95, 11.15], [-3.29, -3.37, 11.68], [-1.64, -2.42, 12.62], [-3.29, -1.47, 13.57], [-1.64, -3.89, 14.09], [-3.29, -0.0, 15.04], [-1.64, -0.95, 15.99], [-3.29, -3.37, 16.51], [-1.64, -2.42, 17.46], [-3.29, -1.47, 18.41], [-1.64, -3.89, 18.93], [-3.29, 0.0, 19.88], [-1.64, -0.95, 20.82], [-3.29, -3.37, 21.35], [-1.64, -2.42, 22.29], [-3.29, -1.47, 23.24], [-1.64, -3.89, 23.76], [-3.29, -4.84, 24.71], [-1.64, -0.95, 25.66], [-3.29, 1.47, 6.84], [-4.93, -7.25, 7.79], [-6.58, -6.31, 8.74], [-1.64, 0.95, 9.26], [-6.58, -4.84, 10.21], [-4.93, -5.78, 11.15], [-3.29, 1.47, 11.68], [-4.93, -7.25, 12.62], [-6.58, -6.31, 13.57], [-1.64, 0.95, 14.09], [-6.58, -4.84, 15.04], [-4.93, -5.78, 15.99], [-3.29, 1.47, 16.51], [-4.93, -7.25, 17.46], [-6.58, -6.31, 18.41], [-1.64, 0.95, 18.93], [-6.58, -4.84, 19.88], [-4.93, -5.78, 20.82], [-3.29, 1.47, 21.35], [-4.93, -7.25, 22.29], [-6.58, -6.31, 23.24], [-1.64, 0.95, 23.76], [-3.29, 0.0, 24.71], [-4.93, -5.78, 25.66], [-3.29, -8.2, 6.84], [-8.22, -2.42, 7.79], [-3.29, -6.31, 8.74], [-8.22, -3.89, 9.26], [-3.29, -4.84, 10.21], [-8.22, -0.95, 11.15], [-3.29, -8.2, 11.68], [-8.22, -2.42, 12.62], [-3.29, -6.31, 13.57], [-8.22, -3.89, 14.09], [-3.29, -4.84, 15.04], [-8.22, -0.95, 15.99], [-3.29, -8.2, 16.51], [-8.22, -2.42, 17.46], [-3.29, -6.31, 18.41], [-8.22, -3.89, 18.93], [-3.29, -4.84, 19.88], [-8.22, -0.95, 20.82], [-3.29, -8.2, 21.35], [-8.22, -2.42, 22.29], [-3.29, -6.31, 23.24], [-8.22, -3.89, 23.76], [0.0, 0.0, 24.71], [-8.22, -0.95, 25.66], [-5.62, -0.49, 39.24], [-3.89, -0.2, 39.24], [-5.09, 1.1, 37.54], [-5.63, -0.51, 35.79], [-3.88, -0.19, 35.79], [-5.08, 1.1, 34.07], [-5.63, -0.51, 32.32], [-3.88, -0.19, 32.32], [-5.08, 1.1, 30.61], [-5.62, -0.5, 28.88], [-3.88, -0.2, 28.84], [-5.08, 1.07, 27.15], [-2.65, -1.45, 39.24], [-0.93, -1.17, 39.24], [-2.12, 0.14, 37.54], [-2.67, -1.48, 35.79], [-0.92, -1.16, 35.79], [-2.12, 0.13, 34.07], [-2.67, -1.48, 32.32], [-0.92, -1.16, 32.32], [-2.13, 0.13, 30.61], [-2.66, -1.48, 28.83], [-0.92, -1.17, 28.85], [-2.07, 0.19, 27.25], [-4.96, -3.39, 39.24], [-3.23, -3.1, 39.24], [-4.43, -1.8, 37.54], [-4.97, -3.41, 35.79], [-3.22, -3.09, 35.79], [-4.43, -1.8, 34.07], [-4.97, -3.41, 32.32], [-3.22, -3.09, 32.32], [-4.42, -1.79, 30.62], [-4.98, -3.41, 28.91], [-3.21, -3.09, 28.89], [-4.44, -1.88, 27.26], [-7.26, -5.32, 39.24], [-5.53, -5.04, 39.24], [-6.73, -3.73, 37.54], [-7.27, -5.35, 35.79], [-5.52, -5.03, 35.79], [-6.73, -3.74, 34.07], [-7.27, -5.34, 32.32], [-5.52, -5.03, 32.32], [-6.73, -3.73, 30.62], [-7.26, -5.36, 28.89], [-5.53, -5.04, 28.89], [-6.74, -3.72, 27.27], [-6.27, 2.41, 39.24], [-4.55, 2.7, 39.24], [-5.74, 4.01, 37.54], [-6.29, 2.39, 35.79], [-4.54, 2.71, 35.79], [-5.74, 4.0, 34.07], [-6.29, 2.39, 32.32], [-4.54, 2.71, 32.32], [-5.75, 4.0, 30.62], [-6.3, 2.39, 28.83], [-4.53, 2.7, 28.86], [-5.72, 4.06, 27.36], [-2.0, -4.35, 39.24], [-6.85, 0.77, 39.24], [-1.47, -2.76, 37.54], [-2.01, -4.38, 35.79], [-6.84, 0.77, 35.79], [-1.47, -2.77, 34.07], [-2.01, -4.38, 32.32], [-6.84, 0.77, 32.32], [-1.46, -2.76, 30.62], [-2.01, -4.36, 28.9], [-6.84, 0.79, 28.88], [-1.48, -2.78, 27.02], [-4.3, -6.29, 39.24], [-2.57, -6.0, 39.24], [-3.77, -4.7, 37.54], [-4.31, -6.31, 35.79], [-2.56, -6.0, 35.79], [-3.77, -4.7, 34.07], [-4.31, -6.31, 32.32], [-2.56, -6.0, 32.32], [-3.77, -4.71, 30.62], [-4.32, -6.32, 28.86], [-2.58, -5.99, 28.86], [-3.83, -4.67, 27.31], [-3.31, 1.45, 39.24], [-4.88, -7.94, 39.24], [-6.07, -6.63, 37.54], [-3.33, 1.42, 35.79], [-4.87, -7.93, 35.79], [-6.07, -6.64, 34.07], [-3.33, 1.43, 32.32], [-4.87, -7.93, 32.32], [-6.07, -6.64, 30.62], [-3.33, 1.42, 28.88], [-4.86, -7.92, 28.89], [-6.04, -6.68, 27.14], [-7.92, -2.42, 39.24], [-6.19, -2.14, 39.24], [-7.39, -0.83, 37.54], [-7.93, -2.44, 35.79], [-6.18, -2.13, 35.79], [-7.39, -0.83, 34.07], [-7.93, -2.44, 32.32], [-6.18, -2.13, 32.32], [-7.39, -0.83, 30.62], [-7.95, -2.44, 28.89], [-6.18, -2.11, 28.88], [-7.4, -0.8, 27.35], [-3.64, -9.19, 39.24], [-8.49, -4.07, 39.24], [-3.11, -7.6, 37.54], [-3.66, -9.21, 35.79], [-8.48, -4.06, 35.79], [-3.11, -7.6, 34.07], [-3.66, -9.21, 32.32], [-8.48, -4.06, 32.32], [-3.11, -7.6, 30.62], [-3.66, -9.21, 28.91], [-8.48, -4.05, 28.92], [-3.08, -7.65, 27.17]], "relaxed_positions_A": [[-6.58, -3.37, 6.84], [-4.93, -2.42, 7.79], [-6.58, -1.47, 8.74], [-4.93, -3.89, 9.26], [-6.58, 0.0, 10.21], [-4.93, -0.95, 11.15], [-6.58, -3.37, 11.68], [-4.93, -2.42, 12.62], [-6.58, -1.47, 13.57], [-4.93, -3.89, 14.09], [-6.58, 0.0, 15.04], [-4.93, -0.95, 15.99], [-6.58, -3.37, 16.51], [-4.93, -2.42, 17.46], [-6.58, -1.47, 18.41], [-4.93, -3.89, 18.93], [-6.58, 0.0, 19.88], [-4.94, -0.91, 20.88], [-6.64, -3.31, 21.32], [-5.0, -2.4, 22.31], [-6.62, -1.5, 23.39], [-5.12, -4.04, 23.61], [-6.73, -4.98, 24.72], [-4.47, -1.09, 25.93], [-6.58, 1.47, 6.84], [-4.93, 2.42, 7.79], [-6.58, 3.37, 8.74], [-4.93, 0.95, 9.26], [0.0, 0.0, 10.21], [-8.22, -5.78, 11.15], [-6.58, 1.47, 11.68], [-4.93, 2.42, 12.62], [-6.58, 3.37, 13.57], [-4.93, 0.95, 14.09], [0.0, 0.0, 15.04], [-8.22, -5.78, 15.99], [-6.58, 1.47, 16.51], [-4.93, 2.42, 17.46], [-6.58, 3.37, 18.41], [-4.93, 0.95, 18.93], [0.0, 0.0, 19.88], [-8.23, -5.78, 20.86], [-6.59, 1.5, 21.29], [-4.95, 2.35, 22.29], [-6.62, 3.2, 23.31], [-4.96, 0.75, 23.65], [-6.66, 0.11, 24.72], [-6.86, -8.2, 25.97], [-3.29, -3.37, 6.84], [-1.64, -2.42, 7.79], [-3.29, -1.47, 8.74], [-1.64, -3.89, 9.26], [-3.29, 0.0, 10.21], [-1.64, -0.95, 11.15], [-3.29, -3.37, 11.68], [-1.64, -2.42, 12.62], [-3.29, -1.47, 13.57], [-1.64, -3.89, 14.09], [-3.29, 0.0, 15.04], [-1.64, -0.95, 15.99], [-3.29, -3.37, 16.51], [-1.64, -2.42, 17.46], [-3.29, -1.47, 18.41], [-1.64, -3.89, 18.93], [-3.29, 0.0, 19.88], [-1.64, -0.94, 20.84], [-3.36, -3.33, 21.3], [-1.68, -2.46, 22.24], [-3.3, -1.59, 23.31], [-1.71, -4.02, 23.61], [-3.44, -4.68, 24.68], [-2.14, -2.27, 26.18], [-3.29, 1.47, 6.84], [-4.93, -7.25, 7.79], [-6.58, -6.31, 8.74], [-1.64, 0.95, 9.26], [-6.58, -4.84, 10.21], [-4.93, -5.78, 11.15], [-3.29, 1.47, 11.68], [-4.93, -7.25, 12.62], [-6.58, -6.31, 13.57], [-1.64, 0.95, 14.09], [-6.58, -4.84, 15.04], [-4.93, -5.78, 15.99], [-3.29, 1.47, 16.51], [-4.93, -7.25, 17.46], [-6.58, -6.31, 18.41], [-1.64, 0.95, 18.93], [-6.58, -4.84, 19.88], [-4.94, -5.76, 20.84], [-3.27, 1.48, 21.32], [-4.91, -7.24, 22.27], [-6.59, -6.45, 23.29], [-1.51, 0.78, 23.54], [-3.11, 0.0, 24.59], [-3.82, -7.1, 26.2], [-3.29, -8.2, 6.84], [-8.22, -2.42, 7.79], [-3.29, -6.31, 8.74], [-8.22, -3.89, 9.26], [-3.29, -4.84, 10.21], [-8.22, -0.95, 11.15], [-3.29, -8.2, 11.68], [-8.22, -2.42, 12.62], [-3.29, -6.31, 13.57], [-8.22, -3.89, 14.09], [-3.29, -4.84, 15.04], [-8.22, -0.95, 15.99], [-3.29, -8.2, 16.51], [-8.22, -2.42, 17.46], [-3.29, -6.31, 18.41], [-8.22, -3.89, 18.93], [-3.29, -4.84, 19.88], [-8.23, -0.9, 20.9], [-3.26, -8.13, 21.28], [-8.26, -2.42, 22.38], [-3.33, -6.28, 23.33], [-8.32, -4.08, 23.66], [-0.04, -0.19, 24.77], [-7.49, -2.94, 26.16], [-5.16, -1.19, 39.42], [-3.43, -0.91, 39.42], [-4.63, 0.4, 37.72], [-5.18, -1.22, 35.97], [-3.42, -0.9, 35.97], [-4.63, 0.39, 34.26], [-5.18, -1.22, 32.5], [-3.43, -0.9, 32.5], [-4.62, 0.4, 30.75], [-5.19, -1.21, 28.98], [-3.38, -0.91, 28.95], [-4.67, 0.39, 27.31], [-2.2, -2.16, 39.42], [-0.47, -1.88, 39.42], [-1.67, -0.57, 37.72], [-2.22, -2.19, 35.97], [-0.46, -1.87, 35.97], [-1.67, -0.57, 34.26], [-2.22, -2.18, 32.5], [-0.47, -1.87, 32.5], [-1.67, -0.57, 30.75], [-2.23, -2.17, 29.03], [-0.43, -1.87, 28.97], [-1.58, -0.64, 27.28], [-4.5, -4.1, 39.42], [-2.78, -3.81, 39.42], [-3.97, -2.5, 37.72], [-4.52, -4.12, 35.97], [-2.77, -3.8, 35.97], [-3.97, -2.51, 34.26], [-4.52, -4.12, 32.5], [-2.77, -3.8, 32.5], [-3.97, -2.5, 30.76], [-4.53, -4.1, 29.0], [-2.74, -3.8, 29.01], [-3.87, -2.54, 27.22], [-6.81, -6.03, 39.42], [-5.08, -5.74, 39.42], [-6.28, -4.44, 37.72], [-6.82, -6.05, 35.97], [-5.07, -5.74, 35.97], [-6.28, -4.44, 34.26], [-6.82, -6.05, 32.5], [-5.07, -5.74, 32.5], [-6.27, -4.44, 30.76], [-6.83, -6.05, 28.97], [-5.04, -5.74, 29.01], [-6.27, -4.4, 27.38], [-5.82, 1.71, 39.42], [-4.09, 1.99, 39.42], [-5.29, 3.3, 37.72], [-5.83, 1.68, 35.97], [-4.08, 2.0, 35.97], [-5.29, 3.29, 34.26], [-5.83, 1.68, 32.5], [-4.08, 2.0, 32.5], [-5.29, 3.29, 30.75], [-5.84, 1.7, 28.95], [-4.05, 2.0, 28.96], [-5.26, 3.38, 27.26], [-1.54, -5.06, 39.42], [-6.4, 0.06, 39.42], [-1.01, -3.47, 37.72], [-1.56, -5.09, 35.97], [-6.39, 0.07, 35.97], [-1.01, -3.48, 34.26], [-1.56, -5.08, 32.5], [-6.39, 0.07, 32.5], [-1.01, -3.47, 30.76], [-1.58, -5.08, 29.01], [-6.35, 0.06, 29.0], [-1.03, -3.53, 27.28], [-3.85, -7.0, 39.42], [-2.12, -6.71, 39.42], [-3.32, -5.41, 37.72], [-3.86, -7.02, 35.97], [-2.11, -6.7, 35.97], [-3.31, -5.41, 34.26], [-3.86, -7.02, 32.5], [-2.11, -6.7, 32.5], [-3.31, -5.41, 30.77], [-3.89, -7.02, 29.05], [-2.09, -6.71, 29.02], [-3.36, -5.44, 27.38], [-2.86, 0.74, 39.42], [-4.42, -8.65, 39.42], [-5.62, -7.34, 37.72], [-2.87, 0.72, 35.97], [-4.41, -8.64, 35.97], [-5.62, -7.34, 34.26], [-2.87, 0.72, 32.5], [-4.41, -8.64, 32.5], [-5.62, -7.35, 30.76], [-2.88, 0.73, 28.94], [-4.38, -8.64, 28.98], [-5.57, -7.32, 27.24], [-7.46, -3.13, 39.42], [-5.74, -2.84, 39.42], [-6.93, -1.54, 37.72], [-7.48, -3.15, 35.97], [-5.73, -2.84, 35.97], [-6.93, -1.54, 34.26], [-7.48, -3.15, 32.5], [-5.73, -2.83, 32.5], [-6.93, -1.54, 30.77], [-7.51, -3.14, 29.04], [-5.69, -2.83, 28.97], [-6.97, -1.5, 27.35], [-3.19, -9.9, 39.42], [-8.04, -4.78, 39.42], [-2.66, -8.31, 37.72], [-3.2, -9.92, 35.97], [-8.03, -4.77, 35.97], [-2.66, -8.31, 34.26], [-3.2, -9.92, 32.5], [-8.03, -4.77, 32.5], [-2.65, -8.31, 30.77], [-3.22, -9.91, 28.98], [-8.01, -4.76, 29.0], [-2.61, -8.29, 27.27]], "largest_force_eV_per_A": 0.172}, "notes_on_the_results": {"warnings": ["The joined cell has rearranged, moving an atom of F in MnF₂ by 2.8 Å, and another search could end elsewhere.", "The crystals have begun to react or mix, and the values include that. These atoms have lost at least half of their shortest bonds to their own crystal, and are bonded to the other: 5 F of MnF₂ (from Mn to Mg).", "Relaxation hadn't settled in the joined cell (0.17 eV/Å)."]}, "run_times": ["structure search with the learned potential PET-MAD and D3 (240 atoms): 385 s on 16 vCPUs (AMD EPYC).", "r²SCAN+rVV10 potentials and edges of a bulk crystal in our DFT code (6 atoms): 6 s on 16 vCPUs (AMD EPYC).", "HSE06 band edges of a bulk crystal in our DFT code (6 atoms): 20 s on 16 vCPUs (Intel Xeon).", "r²SCAN+rVV10 relaxation of a slab in our DFT code, 9 runs (120 to 240 atoms): 166 to 3,871 s each on 16 vCPUs (AMD EPYC, Intel Xeon).", "r²SCAN+rVV10 single point of a slab in our DFT code, 3 runs (120 to 240 atoms): 106 to 747 s each on 60 vCPUs (AMD EPYC).", "r²SCAN+rVV10 single point of a slab in our DFT code, 2 runs (120 atoms): 49 to 63 s each on 16 vCPUs (AMD EPYC)."]}